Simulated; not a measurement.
{"material": "P6₃/mmc Ti₂AlN(0001) on Cmc2₁ Si₂N₂O(110)", "family": "metals on semiconductors and insulators", "design": {"substrate": "Si2N2O", "film": "Ti2AlN", "fit": 1}, "method": "One abrupt interface between two stoichiometric slabs in vacuum, at 0 K, with the film strained to the substrate. Indices are on the axes of each space group's standard setting. Each crystal was relaxed beforehand in r²SCAN+rVV10 in VASP. The learned potential PET-MAD ranked its faces and endings, and with D3 chose the arrangement, and but for magnetic metals and some other magnets set the film's thinning and inner displacements and each slab's far face, which DFT holds as they are. r²SCAN+rVV10 in our DFT code (PAW, 480 eV, dipole correction) relaxed up to 6 Å on each side of the interface, and the same atoms of each slab alone, for up to three pairs of endings. The values are those of the pair with the highest work of separation less the cost of its two cuts, which is the potential's less what the bare slabs gain in DFT. Band edges are those of the unstrained bulk crystals in HSE06, plus any spin–orbit shift from r²SCAN in VASP, lined up by the atoms' potentials in each slab's middle, and followed to the interface along any field there.", "check_against_measurements": {"summary": "The barriers were compared with published measurements on 249 pairs, whatever face was measured and with a pair's two barriers related by its measured gap, and were 0.45 eV off for electrons and 0.53 for holes (root mean square), with the largest misses on wide gaps. Their differences between two substrates under one metal beat predicting none, though for electrons only narrowly without the gaps of over 5 eV, but those between two metals on one substrate didn't: they were 0.44 eV off against 0.38, though 70% of those measured at 0.2 eV or more had the right sign. The works were compared with those of 62 pairs, mostly from liquid drops on ceramics or glass and then raised by 28% (the median by which the solid metals' calculated surface energies exceed their liquids' measured surface tensions), and were 0.76 J/m² too high on average, most of all on nitrides, SiC and diamond, and their differences were worse than predicting none (1.04 against 0.54 J/m²). The dipole is unchecked. Where two metals' barriers were calculated to differ by 0.65 eV or more, the measured difference was typically a third of that, so a ranking of metals is the calculation's, and may not hold in real contacts. The 25 electron barriers that were calculated at 0.6 eV or less, with 1.5 eV or more for holes, were 0.5 eV too low on average. About a fifth of the library was added after this comparison: most of its magnets, ordered alloys and semimetals, every crystal of over 24 atoms, and those with Pr, Nd or a noble gas. Eleven electron barriers with those metals, seven of them Cr's, were then 0.77 eV off, or 0.43 without Cr on BN, which was 2.2 eV too low. Three more were stopped unfinished.", "properties": {"electron barrier": {"bar": "missed, with an error in a change of substrate of 0.63 eV, against a bar of 0.40 and 1.31 for predicting no change", "least_change_taken_as_resolved": "0.65 eV"}, "hole barrier": {"bar": "missed, with an error in a change of substrate of 0.80 eV, against a bar of 0.40 and 1.71 for predicting no change", "least_change_taken_as_resolved": "0.8 eV"}}, "failed": {"a barrier's change between two metals on one substrate": "an error of 0.44 eV, against a bar of 0.40 and 0.38 for predicting no change", "work of separation": "an error in a change of 1.04 J/m², against a bar of 0.45 and 0.54 for predicting no change"}}, "known_limit": "Against measurements of liquid metals on crystals with a gap, this method's works of separation did worse than predicting no change. They are those of ideal, clean faces, and can be many times the measured ones, above all on diamond, SiC and nitrides.", "warnings": ["Nothing tests whether the two crystals would react, or whether this interface could be grown. Other faces, endings or oxygen contents can give very different values."], "substrate": {"formula": "Si2N2O", "space_group": "Cmc2_1", "lattice_lengths_A": [8.874, 5.489, 4.849], "face": "(110)", "cells_in_the_ending": 1, "outer_planes_before_relaxing": "SiN, O at 0.6 Å, N at 1.2 Å, Si₂ at 1.6 Å", "hse06_gap_eV": 6.65, "r2scan_rvv10_gap_without_spin_orbit_coupling_eV": 5.54, "spin_orbit_coupling_included": false, "bare_ionisation_energy_eV": 7.83, "bare_electron_affinity_eV": 1.18}, "film": {"formula": "Ti2AlN", "space_group": "P6_3/mmc", "lattice_lengths_A": [2.975, 2.975, 13.605], "face": "(0001)", "cells_in_the_ending": 1, "outer_planes_before_relaxing": "Ti, N at 1.2 Å, Ti at 2.3 Å", "note": "The lattice lengths are the unstrained crystal's, and the bare levels the strained film's.", "bare_work_function_eV": 4.87}, "fit": "10 cells of Ti₂AlN(0001) on 3 of Si₂N₂O(110), with [1-100] along [1-10], in 75.9 Å² and 200 atoms; the film is strained by +1.2% and −2.2% in the plane and +0.4% along its normal", "values": {"electron_barrier_eV": 2.96, "hole_barrier_eV": 3.69, "work_of_separation_J_per_m2": 2.98, "shortest_distance_across_A": 2.02, "interface_dipole_eV": 0.73}, "standard_errors": {}, "definitions": {"electron_barrier_eV": "The substrate's conduction edge less the Fermi level.", "hole_barrier_eV": "The Fermi level less the substrate's valence edge.", "work_of_separation_J_per_m2": "The energy to part the interface into two relaxed slabs, with the film still strained.", "shortest_distance_across_A": "The shortest distance between an atom of the substrate and one of the film.", "interface_dipole_eV": "How far joining raises the film's levels against the substrate's, from where a common vacuum level puts them."}, "search": ["the learned potential PET-MAD, with D3's dispersion, relaxed 32 placings of 2 pairs of endings, and has a work of separation of 3.37 J/m² for this one", "Si₂N₂O ends, before relaxing and in one cell of its face, in SiN, O at 0.6 Å, N at 1.2 Å, Si₂ at 1.6 Å", "Ti₂AlN ends, before relaxing and in one cell of its face, in Ti, N at 1.2 Å, Ti at 2.3 Å"], "other_endings": [], "bonding": "shortest distance across 2.02 Å (Ti–N, the film's atom first); contacts within 1.17 times their covalent radii and 0.7 Å of both atoms' shortest: Ti–N 7.9 per nm² at 2.02–2.68 Å, Ti–O 4.0 per nm² at 2.37–2.49 Å, Ti–Si 10.5 per nm² at 2.41–3.02 Å", "structure": {"cell_A": [[0.0, 5.217, 0.0], [-14.547, 0.0, 0.0], [0.0, 0.0, 44.8]], "symbols": "N Si O N Si Si N O Si N N Si O N Si Si N O Si N N Si O N Si Si N O Si N N Si O N Si Si N O Si N N Si O N Si Si N O Si N N Si O N Si Si N O Si N N Si O N Si Si N O Si N N Si O N Si Si N O Si N N Si O N Si Si N O Si N N Si O N Si Si N O Si N N Si O N Si Si N O Si N N Si O N Si Si N O Si N Al Ti N Ti Al Ti N Ti Al Ti N Ti Al Ti N Ti Al Ti N Ti Al Ti N Ti Al Ti N Ti Al Ti N Ti Al Ti N Ti Al Ti N Ti Al Ti N Ti Al Ti N Ti Al Ti N Ti Al Ti N Ti Al Ti N Ti Al Ti N Ti Al Ti N Ti Al Ti N Ti Al Ti N Ti Al Ti N Ti", "substrate_atoms": 120, "positions_from_the_learned_potential_A": [[-8.97, 2.26, 7.29], [-7.47, 2.62, 7.7], [-6.88, 4.1, 7.81], [-6.52, 1.46, 8.45], [-4.82, 1.68, 8.69], [-7.27, 0.01, 8.97], [-8.95, 0.19, 9.25], [-9.48, 2.77, 9.92], [-4.85, 4.31, 10.37], [-6.53, 4.71, 10.43], [-8.95, 4.51, 11.91], [-7.28, 4.88, 11.97], [-7.02, 1.17, 12.5], [-6.52, 3.77, 13.06], [-4.85, 4.01, 13.38], [-7.27, 2.33, 13.62], [-8.95, 2.56, 13.93], [-9.44, 5.16, 14.5], [-4.85, 1.45, 15.03], [-6.52, 1.84, 15.1], [-8.95, 1.61, 16.57], [-7.27, 1.99, 16.64], [-7.02, 3.5, 17.17], [-6.52, 0.89, 17.73], [-4.85, 1.12, 18.05], [-7.27, 4.66, 18.29], [-8.95, 4.89, 18.6], [-9.44, 2.27, 19.16], [-4.85, 3.78, 19.68], [-6.52, 4.1, 19.72], [-8.97, 4.01, 21.2], [-7.28, 4.34, 21.22], [-6.97, 0.68, 21.55], [-6.57, 3.26, 22.36], [-4.9, 3.46, 22.68], [-7.31, 1.74, 22.72], [-9.01, 1.88, 22.92], [-9.28, 4.47, 23.86], [-5.05, 0.97, 24.26], [-6.73, 1.13, 24.19], [-4.12, 2.26, 7.29], [-2.62, 2.62, 7.7], [-2.03, 4.1, 7.81], [-1.67, 1.46, 8.45], [-14.52, 1.68, 8.69], [-2.42, 0.01, 8.97], [-4.1, 0.19, 9.25], [-4.63, 2.77, 9.92], [-0.0, 4.31, 10.37], [-1.68, 4.71, 10.43], [-4.1, 4.51, 11.91], [-2.43, 4.88, 11.97], [-2.17, 1.17, 12.5], [-1.68, 3.77, 13.06], [-0.0, 4.01, 13.38], [-2.43, 2.33, 13.62], [-4.1, 2.56, 13.93], [-4.59, 5.16, 14.5], [-0.0, 1.45, 15.03], [-1.68, 1.84, 15.1], [-4.1, 1.61, 16.57], [-2.43, 1.99, 16.64], [-2.17, 3.5, 17.17], [-1.68, 0.89, 17.73], [-0.0, 1.12, 18.05], [-2.43, 4.66, 18.29], [-4.1, 4.89, 18.6], [-4.59, 2.27, 19.16], [-0.0, 3.79, 19.7], [-1.68, 4.16, 19.78], [-4.11, 3.96, 21.25], [-2.42, 4.31, 21.33], [-2.19, 0.6, 21.87], [-1.69, 3.2, 22.48], [-14.54, 3.42, 22.72], [-2.46, 1.73, 23.01], [-4.15, 2.01, 23.22], [-4.68, 4.57, 23.92], [-0.04, 0.93, 24.31], [-1.77, 1.15, 24.49], [-13.82, 2.26, 7.29], [-12.32, 2.62, 7.7], [-11.73, 4.1, 7.81], [-11.37, 1.46, 8.45], [-9.67, 1.68, 8.69], [-12.12, 0.01, 8.97], [-13.8, 0.19, 9.25], [-14.33, 2.77, 9.92], [-9.7, 4.31, 10.37], [-11.38, 4.71, 10.43], [-13.8, 4.51, 11.91], [-12.13, 4.88, 11.97], [-11.87, 1.17, 12.5], [-11.37, 3.77, 13.06], [-9.7, 4.01, 13.38], [-12.12, 2.33, 13.62], [-13.8, 2.56, 13.93], [-14.29, 5.16, 14.5], [-9.7, 1.45, 15.03], [-11.37, 1.84, 15.1], [-13.8, 1.61, 16.57], [-12.12, 1.99, 16.64], [-11.87, 3.5, 17.17], [-11.37, 0.89, 17.73], [-9.7, 1.12, 18.05], [-12.12, 4.66, 18.29], [-13.8, 4.89, 18.6], [-14.29, 2.27, 19.16], [-9.71, 3.79, 19.67], [-11.39, 4.16, 19.78], [-13.81, 3.96, 21.26], [-12.12, 4.31, 21.34], [-11.82, 0.58, 21.91], [-11.38, 3.22, 22.48], [-9.69, 3.4, 22.63], [-12.06, 1.72, 23.04], [-13.76, 1.97, 23.22], [-14.23, 4.55, 23.91], [-9.55, 0.88, 24.2], [-11.27, 1.17, 24.55], [-8.32, 1.03, 37.51], [-9.78, 1.92, 35.28], [-8.32, 2.79, 34.11], [-8.32, 1.06, 32.94], [-9.78, 1.94, 30.73], [-8.3, 1.04, 28.48], [-8.32, 2.79, 27.31], [-9.83, 1.9, 26.35], [-11.23, 1.03, 37.51], [-12.69, 1.92, 35.28], [-11.23, 2.79, 34.11], [-11.23, 1.06, 32.94], [-12.69, 1.94, 30.73], [-11.24, 1.06, 28.54], [-11.28, 2.81, 27.36], [-12.7, 1.9, 26.14], [-9.77, 3.64, 37.51], [-11.23, 4.53, 35.28], [-9.78, 0.19, 34.11], [-9.78, 3.67, 32.94], [-11.23, 4.55, 30.73], [-9.78, 3.68, 28.49], [-9.79, 0.17, 27.37], [-11.28, 4.6, 26.15], [-14.14, 1.03, 37.51], [-1.05, 1.92, 35.28], [-14.14, 2.79, 34.11], [-14.14, 1.06, 32.94], [-1.05, 1.94, 30.73], [-14.12, 1.04, 28.53], [-14.13, 2.79, 27.42], [-1.04, 1.94, 26.33], [-12.68, 3.64, 37.51], [-14.14, 4.53, 35.28], [-12.69, 0.19, 34.11], [-12.69, 3.67, 32.94], [-14.14, 4.55, 30.73], [-12.67, 3.67, 28.52], [-12.69, 0.19, 27.35], [-14.11, 4.44, 26.16], [-2.5, 1.03, 37.51], [-3.96, 1.92, 35.28], [-2.5, 2.79, 34.11], [-2.5, 1.06, 32.94], [-3.96, 1.94, 30.73], [-2.5, 1.06, 28.54], [-2.49, 2.84, 27.4], [-3.94, 1.92, 26.28], [-1.05, 3.64, 37.51], [-2.5, 4.53, 35.28], [-1.05, 0.19, 34.11], [-1.05, 3.67, 32.94], [-2.5, 4.55, 30.73], [-1.05, 3.69, 28.53], [-1.03, 0.18, 27.38], [-2.45, 4.64, 26.12], [-5.41, 1.03, 37.51], [-6.87, 1.92, 35.28], [-5.41, 2.79, 34.11], [-5.41, 1.06, 32.94], [-6.87, 1.94, 30.73], [-5.43, 1.04, 28.49], [-5.41, 2.78, 27.37], [-6.84, 1.92, 26.07], [-3.96, 3.64, 37.51], [-5.41, 4.53, 35.28], [-3.96, 0.19, 34.11], [-3.96, 3.67, 32.94], [-5.41, 4.55, 30.73], [-3.95, 3.68, 28.51], [-3.94, 0.19, 27.36], [-5.36, 4.46, 26.14], [-6.87, 3.64, 37.51], [-8.32, 4.53, 35.28], [-6.87, 0.19, 34.11], [-6.87, 3.67, 32.94], [-8.32, 4.55, 30.73], [-6.88, 3.67, 28.46], [-6.86, 0.17, 27.25], [-8.35, 4.54, 26.04]], "relaxed_positions_A": [[-8.97, 2.26, 7.29], [-7.47, 2.62, 7.7], [-6.88, 4.1, 7.81], [-6.52, 1.46, 8.45], [-4.82, 1.68, 8.69], [-7.27, 0.01, 8.97], [-8.95, 0.19, 9.25], [-9.48, 2.77, 9.92], [-4.85, 4.31, 10.37], [-6.53, 4.71, 10.43], [-8.95, 4.51, 11.91], [-7.28, 4.88, 11.97], [-7.02, 1.17, 12.5], [-6.52, 3.77, 13.06], [-4.85, 4.01, 13.38], [-7.27, 2.33, 13.62], [-8.95, 2.56, 13.93], [-9.44, 5.16, 14.5], [-4.85, 1.45, 15.03], [-6.52, 1.84, 15.1], [-8.95, 1.61, 16.57], [-7.27, 1.99, 16.64], [-7.02, 3.5, 17.17], [-6.52, 0.89, 17.73], [-4.85, 1.12, 18.05], [-7.27, 4.66, 18.29], [-8.95, 4.89, 18.6], [-9.44, 2.27, 19.16], [-4.85, 3.78, 19.69], [-6.52, 4.12, 19.72], [-8.96, 3.97, 21.2], [-7.28, 4.32, 21.24], [-6.96, 0.63, 21.65], [-6.56, 3.21, 22.34], [-4.9, 3.43, 22.69], [-7.31, 1.72, 22.79], [-9.01, 1.86, 22.98], [-9.25, 4.48, 23.82], [-5.0, 0.95, 24.31], [-6.68, 1.21, 24.27], [-4.12, 2.26, 7.29], [-2.62, 2.62, 7.7], [-2.03, 4.1, 7.81], [-1.67, 1.46, 8.45], [-14.52, 1.68, 8.69], [-2.42, 0.01, 8.97], [-4.1, 0.19, 9.25], [-4.63, 2.77, 9.92], [-0.0, 4.31, 10.37], [-1.68, 4.71, 10.43], [-4.1, 4.51, 11.91], [-2.43, 4.88, 11.97], [-2.17, 1.17, 12.5], [-1.68, 3.77, 13.06], [-0.0, 4.01, 13.38], [-2.43, 2.33, 13.62], [-4.1, 2.56, 13.93], [-4.59, 5.16, 14.5], [-0.0, 1.45, 15.03], [-1.68, 1.84, 15.1], [-4.1, 1.61, 16.57], [-2.43, 1.99, 16.64], [-2.17, 3.5, 17.17], [-1.68, 0.89, 17.73], [-0.0, 1.12, 18.05], [-2.43, 4.66, 18.29], [-4.1, 4.89, 18.6], [-4.59, 2.27, 19.16], [0.0, 3.79, 19.71], [-1.68, 4.17, 19.78], [-4.11, 3.95, 21.25], [-2.42, 4.3, 21.34], [-2.17, 0.59, 21.89], [-1.67, 3.19, 22.45], [-14.53, 3.41, 22.72], [-2.44, 1.73, 23.03], [-4.13, 1.99, 23.22], [-4.73, 4.56, 23.88], [0.0, 0.91, 24.34], [-1.72, 1.2, 24.5], [-13.82, 2.26, 7.29], [-12.32, 2.62, 7.7], [-11.73, 4.1, 7.81], [-11.37, 1.46, 8.45], [-9.67, 1.68, 8.69], [-12.12, 0.01, 8.97], [-13.8, 0.19, 9.25], [-14.33, 2.77, 9.92], [-9.7, 4.31, 10.37], [-11.38, 4.71, 10.43], [-13.8, 4.51, 11.91], [-12.13, 4.88, 11.97], [-11.87, 1.17, 12.5], [-11.37, 3.77, 13.06], [-9.7, 4.01, 13.38], [-12.12, 2.33, 13.62], [-13.8, 2.56, 13.93], [-14.29, 5.16, 14.5], [-9.7, 1.45, 15.03], [-11.37, 1.84, 15.1], [-13.8, 1.61, 16.57], [-12.12, 1.99, 16.64], [-11.87, 3.5, 17.17], [-11.37, 0.89, 17.73], [-9.7, 1.12, 18.05], [-12.12, 4.66, 18.29], [-13.8, 4.89, 18.6], [-14.29, 2.27, 19.16], [-9.71, 3.79, 19.68], [-11.39, 4.17, 19.78], [-13.8, 3.96, 21.26], [-12.11, 4.31, 21.35], [-11.8, 0.57, 21.95], [-11.37, 3.2, 22.46], [-9.67, 3.39, 22.65], [-12.05, 1.73, 23.07], [-13.76, 1.95, 23.21], [-14.24, 4.54, 23.91], [-9.57, 0.85, 24.27], [-11.28, 1.23, 24.59], [-8.31, 1.04, 37.64], [-9.77, 1.93, 35.41], [-8.32, 2.8, 34.23], [-8.32, 1.07, 33.06], [-9.77, 1.95, 30.85], [-8.29, 1.04, 28.57], [-8.31, 2.79, 27.4], [-9.82, 1.92, 26.41], [-11.22, 1.04, 37.64], [-12.68, 1.93, 35.41], [-11.22, 2.8, 34.23], [-11.22, 1.07, 33.06], [-12.68, 1.95, 30.85], [-11.24, 1.06, 28.63], [-11.27, 2.81, 27.47], [-12.69, 1.91, 26.24], [-9.77, 3.64, 37.64], [-11.22, 4.53, 35.41], [-9.77, 0.19, 34.23], [-9.77, 3.67, 33.06], [-11.22, 4.55, 30.85], [-9.77, 3.66, 28.61], [-9.78, 0.17, 27.47], [-11.23, 4.54, 26.28], [-14.13, 1.04, 37.64], [-1.04, 1.93, 35.41], [-14.13, 2.8, 34.23], [-14.13, 1.07, 33.06], [-1.04, 1.95, 30.85], [-14.12, 1.04, 28.62], [-14.12, 2.78, 27.5], [-1.05, 1.95, 26.37], [-12.68, 3.64, 37.64], [-14.13, 4.53, 35.41], [-12.68, 0.19, 34.23], [-12.68, 3.67, 33.06], [-14.13, 4.55, 30.85], [-12.68, 3.66, 28.62], [-12.68, 0.17, 27.42], [-14.11, 4.42, 26.27], [-2.5, 1.04, 37.64], [-3.95, 1.93, 35.41], [-2.5, 2.8, 34.23], [-2.5, 1.07, 33.06], [-3.95, 1.95, 30.85], [-2.48, 1.06, 28.63], [-2.48, 2.83, 27.5], [-3.93, 1.92, 26.4], [-1.04, 3.64, 37.64], [-2.5, 4.53, 35.41], [-1.04, 0.19, 34.23], [-1.04, 3.67, 33.06], [-2.5, 4.55, 30.85], [-1.03, 3.67, 28.64], [-1.02, 0.16, 27.44], [-2.47, 4.55, 26.28], [-5.4, 1.04, 37.64], [-6.86, 1.93, 35.41], [-5.41, 2.8, 34.23], [-5.41, 1.07, 33.06], [-6.86, 1.95, 30.85], [-5.43, 1.03, 28.58], [-5.41, 2.77, 27.45], [-6.84, 1.93, 26.16], [-3.95, 3.64, 37.64], [-5.41, 4.53, 35.41], [-3.95, 0.19, 34.23], [-3.95, 3.67, 33.06], [-5.41, 4.55, 30.85], [-3.95, 3.66, 28.62], [-3.94, 0.16, 27.47], [-5.35, 4.47, 26.25], [-6.86, 3.64, 37.64], [-8.31, 4.53, 35.41], [-6.86, 0.19, 34.23], [-6.86, 3.67, 33.06], [-8.31, 4.55, 30.85], [-6.87, 3.66, 28.55], [-6.86, 0.16, 27.33], [-8.39, 4.52, 26.16]], "largest_force_eV_per_A": 0.046}, "run_times": ["structure search with the learned potential PET-MAD and D3 (200 atoms): 584 s on 16 vCPUs (AMD EPYC).", "r²SCAN+rVV10 potentials and edges of a bulk crystal in our DFT code (10 atoms): 12 s on 16 vCPUs (AMD EPYC).", "HSE06 band edges of a bulk crystal in our DFT code (10 atoms): 7 s on 16 vCPUs (AMD EPYC).", "r²SCAN+rVV10 relaxation of a slab in our DFT code, 3 runs (80 to 200 atoms): 62 to 1,063 s each on 16 vCPUs (AMD EPYC, Intel Xeon).", "r²SCAN+rVV10 single point of a slab in our DFT code, 3 runs (80 to 200 atoms): 24 to 308 s each on 16 vCPUs (AMD EPYC, Intel Xeon)."]}